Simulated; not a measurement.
{"formula": "Ba2MoO5", "space_group": "Pna2_1", "property": "Bader charges", "method": {"name": "r²SCAN, with Bader's analysis of the density", "program": "our DFT code", "known_error": "In our tests on over 100 crystals, our DFT code's and VASP's mean charges of an element differed by 0.01 e in the median, and by about 0.3 e at most, in perchlorates, where our DFT code's match a calculation with all the electrons."}, "notes": ["Sites are numbered by element in the order of the structure's list, and are given only where an element's atoms differ by 0.05 e or more.", "A Bader charge is not an oxidation state: in a salt it's usually smaller, and in an alloy it also counts how the atoms share the space.", "Our own script averages the atoms' charges, and gives any maximum of the density on a bond between two like atoms of a non-metal or metalloid to those atoms.", "The remaining notes are on the crystal's structure and ground state.", "In a wide-gap oxide of Ti, V, Nb, Ta, Mo or W, the gap in r²SCAN is typically 0 to 15% below the measured edge of absorption, by our tests."], "structure": {"cell": {"a": 7.477, "b": 11.368, "c": 5.826}, "sites": [["Ba", "4a", 0.0229, 0.2123, 0.0045], ["Ba", "4a", 0.1901, 0.4157, 0.5], ["Mo", "4a", 0.1894, 0.0691, 0.5054], ["O", "4a", 0.0139, 0.0029, 0.716], ["O", "4a", 0.0355, 0.1959, 0.4755], ["O", "4a", 0.1638, 0.6192, 0.2281], ["O", "4a", 0.1821, 0.6138, 0.7467], ["O", "4a", 0.2251, 0.41, 0.9716]], "relaxed_in": "r²SCAN", "starting_structure": "a guess, made by putting other elements into another crystal's structure, and relaxing or resizing it with learned potentials"}, "values": {"mean_charges_e": {"Ba": 1.61, "Mo": 2.78, "O": -1.2}, "charges_of_unlike_sites_e": {"O1": -1.27, "O2": -1.18, "O3": -1.12, "O4": -1.18, "O5": -1.26}, "mean_basin_volumes_Å3": {"Ba": 22.9, "Mo": 8.7, "O": 13.8}}, "ground_state": {"method": "r²SCAN", "program": "our DFT code", "energy_above_hull_meV_per_atom": 0, "magnetic_order": "none"}, "run_times": {"this_property": ["Our DFT code, r²SCAN single point with Bader charges (32 atoms, 80 k-points): 26 s on 16 vCPUs (AMD EPYC)."]}}